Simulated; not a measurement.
{"formula": "GaPSe4", "space_group": "P2_1/c", "property": "band gap", "method": {"name": "HSE06, without phonons or spin–orbit coupling, but for the values that name the coupling", "program": "dft", "known_error": "In our tests on 150 semiconductors to which it gave 1 to 4 eV, HSE06 missed the measured gap by 0.3 eV on average, and was up to about 1 eV too narrow in ionic ones."}, "notes": ["HSE06's band edges were sought on its k-mesh, at points where the ground state's bands lie at or near their edges, and where its own levels pointed to a narrower gap. So a place that symmetry doesn't fix is usually taken from those bands, and is only rough.", "Coordinates of k are in the reciprocal axes of the conventional cell."], "structure": {"cell": {"a": 8.128, "b": 8.202, "c": 12.417, "beta": 129.97}, "sites": [["Ga", "4e", 0.1252, 0.0335, 0.3793], ["P", "4e", 0.1438, 0.2438, 0.644], ["Se", "4e", 0.2126, 0.7317, 0.9899], ["Se", "4e", 0.2516, 0.2232, 0.0197], ["Se", "4e", 0.2572, 0.0184, 0.7731], ["Se", "4e", 0.2896, 0.0307, 0.2727]], "relaxed_in": "r²SCAN+rVV10", "starting_structure": "a guess, made by putting other elements into another crystal's structure, and relaxing or resizing it with learned potentials"}, "values": {"band_gap_eV": 2.18, "gap_type": "indirect, but nearly direct", "valence_top_at": "Γ", "conduction_bottom_at": "near k = (0, 0, 0.17)", "least_direct_gap_eV": 2.21, "least_direct_gap_at": "Γ", "band_gap_with_spin_orbit_eV": 2.18}, "ground_state": {"method": "r²SCAN+rVV10", "program": "dft", "energy_above_hull_meV_per_atom": 0, "band_gap_eV": 1.55, "magnetic_order": "none"}, "notes_on_the_results": {"notes": ["At their nearest, the two edges' k-points lie 0.11 Å⁻¹ apart.", "Spin–orbit coupling doesn't change the gap in r²SCAN on this structure, and so is taken not to change HSE06's."]}, "run_times": {"this_property": ["HSE06 single point with band energies (24 atoms, 3×3×3 k-mesh, bands at 7 k-points): 39 s on 32 vCPUs (AMD EPYC).", "r²SCAN single point (24 atoms, 3×3×3 k-mesh): 27 s on 4 vCPUs (AMD EPYC).", "r²SCAN single point (24 atoms, 72 k-points): 15 s on 16 vCPUs (AMD EPYC).", "r²SCAN single point with band energies, 2 runs (24 atoms, 3×3×3 k-mesh): 13 s (bands at 16 k-points) and 29 s (bands at 68 k-points) on 16 vCPUs (AMD EPYC).", "r²SCAN+SOC single point with band energies (24 atoms, 3×3×3 k-mesh, with a search for the band edges over many further k-points): 34 s on 16 vCPUs (AMD EPYC).", "Together these used 47 vCPU-minutes.", "Of these, the runs added for a study of the band edges with spin–orbit coupling (methods run: r²SCAN, r²SCAN+SOC) used 26 vCPU-minutes.", "A calculation may also rest on runs that weren't added for it."]}}